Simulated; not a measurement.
{"material": "Ia-3 In₂O₃(100) on Pbca HfO₂(001)", "family": "junctions of semiconductors and insulators", "design": {"substrate": "HfO2 Pbca", "film": "In2O3", "fit": 1}, "method": "One abrupt interface between two stoichiometric slabs in vacuum, at 0 K, with the film strained to the substrate. Indices are on the axes of each space group's standard setting. Each crystal was relaxed beforehand in r²SCAN+rVV10 in VASP. The learned potential PET-MAD ranked its faces and endings, and with D3 chose the arrangement, and but for magnetic metals and some other magnets set the film's thinning and inner displacements and each slab's far face, which DFT holds as they are. r²SCAN+rVV10 in our DFT code (PAW, 480 eV, dipole correction) relaxed up to 6 Å on each side of the interface, and the same atoms of each slab alone, for up to three pairs of endings. The values are those of the pair with the highest work of separation less the cost of its two cuts, which is the potential's less what the bare slabs gain in DFT. Band edges are those of the unstrained bulk crystals in HSE06, plus any spin–orbit shift from r²SCAN in VASP, lined up by the atoms' potentials in each slab's middle, and followed to the interface along any field there.", "check_against_measurements": {"summary": "The valence offsets were compared with published measurements on 103 pairs, whatever face was measured, and the conduction offsets on 40, many of them derived from measured gaps. They were 0.91 and 0.93 eV off (root mean square). Half of the valence offsets were within 0.38 eV, but 19 missed by over 1 eV, and the worst by 3.9 eV. Sorted afterwards, those with a face that is said to be made neutral by a partly filled plane, or with a warning of a field, did no better than predicting no change, and those with a gap of over 6 eV were about 1.2 eV off. The work and the dipole are unchecked. About a fifth of the library was added after this comparison: most of its magnets, ordered alloys and semimetals, every crystal of over 24 atoms, and those with Pr, Nd or a noble gas.", "properties": {"valence offset": {"bar": "missed, with a mean error in a change of 0.92 eV, against a bar of 0.35 and 1.76 for predicting no change", "least_change_taken_as_resolved": "0.95 eV"}, "conduction offset": {"bar": "missed, with a mean error in a change of 0.70 eV, against a bar of 0.35 and 1.42 for predicting no change", "least_change_taken_as_resolved": "0.95 eV"}}}, "warnings": ["Only those faces of In₂O₃ that have small cells were tried, so it may have one of lower energy.", "Nothing tests how far the two crystals would react in time, or whether this interface could be grown. Other faces, endings or oxygen contents can give very different values."], "caution": "Some of these results are doubtful; see the notes after them.", "substrate": {"formula": "HfO2", "space_group": "Pbca", "lattice_lengths_A": [5.037, 9.968, 5.214], "face": "(001)", "cells_in_the_ending": 1, "outer_planes_before_relaxing": "O₂, O₂ at 0.6 Å, Hf₂ at 1.1 Å, Hf₂ at 1.4 Å (the cut goes through a plane of O₄, and leaves it partly filled, with O₂)", "on_the_relaxed_bare_face": "each element's outermost atom lies at a depth of 0.0 Å for O and 1.0 Å for Hf", "hse06_gap_eV": 6.01, "r2scan_rvv10_gap_without_spin_orbit_coupling_eV": 4.88, "spin_orbit_coupling_included": true, "bare_ionisation_energy_eV": 9.21, "bare_electron_affinity_eV": 3.2}, "film": {"formula": "In2O3", "space_group": "Ia-3", "lattice_lengths_A": [10.15, 10.15, 10.15], "face": "(100)", "cells_in_the_ending": 1, "outer_planes_before_relaxing": "O₂, In₂ at 1.2 Å, In₂ at 1.5 Å, O₆ at 2.3 Å (the cut goes through a plane of O₈, and leaves it partly filled, with O₂)", "on_the_relaxed_bare_face": "each element's outermost atom lies at a depth of 0.0 Å for O and 1.1 Å for In", "note": "The lattice lengths are the unstrained crystal's, and the bare levels the strained film's.", "hse06_gap_eV": 2.6, "r2scan_rvv10_gap_without_spin_orbit_coupling_eV": 1.61, "spin_orbit_coupling_included": true, "bare_ionisation_energy_eV": 8.19, "bare_electron_affinity_eV": 5.59}, "fit": "1 cell of In₂O₃(100) on 2 of HfO₂(001), with [010] along [010], in 100.4 Å² and 328 atoms; the film is strained by −0.8% and −1.8% in the plane and +1.3% along its normal", "values": {"valence_offset_eV": 0.75, "conduction_offset_eV": -2.66, "work_of_separation_J_per_m2": 1.76, "shortest_distance_across_A": 2.04, "interface_dipole_eV": -0.27, "alignment": "straddling (type I), with the lower conduction edge in In₂O₃ and the higher valence edge in In₂O₃"}, "standard_errors": {}, "definitions": {"valence_offset_eV": "The film's valence edge less the substrate's.", "conduction_offset_eV": "The film's conduction edge less the substrate's.", "work_of_separation_J_per_m2": "The energy to part the interface into two relaxed slabs, with the film still strained.", "shortest_distance_across_A": "The shortest distance between an atom of the substrate and one of the film.", "interface_dipole_eV": "How far joining raises the film's levels against the substrate's, from where a common vacuum level puts them."}, "search": ["the learned potential PET-MAD, with D3's dispersion, relaxed 30 placings of 2 pairs of endings, and has a work of separation of 1.70 J/m² for this one", "HfO₂ ends, before relaxing and in one cell of its face, in O₂, O₂ at 0.6 Å, Hf₂ at 1.1 Å, Hf₂ at 1.4 Å (the cut goes through a plane of O₄, and leaves it partly filled, with O₂)", "In₂O₃ ends, before relaxing and in one cell of its face, in O₂, In₂ at 1.2 Å, In₂ at 1.5 Å, O₆ at 2.3 Å (the cut goes through a plane of O₈, and leaves it partly filled, with O₂)"], "other_endings": ["in the same DFT with In₂O₃ ending in O, In₂ at 1.2 Å, In₂ at 1.5 Å, O₇ at 2.4 Å (the cut goes through a plane of O₈, and leaves it partly filled, with O), which ranks 0.27 J/m² behind: valence offset +1.61 eV, conduction offset −1.80 eV, dipole −0.35 eV and work of separation 1.66 J/m², with a bare ionisation energy of 7.26 eV for In₂O₃ and O–Hf nearest across (its joined cell's furthest atom, of O, moved 1.69 Å; less sure, for states deep in a bare slab's gap, a rearranged joined cell and the start of a reaction or of mixing)"], "bonding": "shortest distance across 2.04 Å (O–Hf, the film's atom first); contacts within 1.17 times their covalent radii and 0.7 Å of both atoms' shortest: O–Hf 4.0 per nm² at 2.04–2.20 Å, In–O 4.0 per nm² at 2.08–2.30 Å", "structure": {"cell_A": [[0.0, 9.968, 0.0], [-10.074, 0.0, 0.0], [0.0, 0.0, 56.0]], "symbols": "O O O O Hf Hf Hf Hf O O O O O O O O Hf Hf Hf Hf O O O O O O O O Hf Hf Hf Hf O O O O O O O O Hf Hf Hf Hf O O O O O O O O Hf Hf Hf Hf O O O O O O O O Hf Hf Hf Hf O O O O O O O O Hf Hf Hf Hf O O O O O O O O Hf Hf Hf Hf O O O O O O O O Hf Hf Hf Hf O O O O O O O O Hf Hf Hf Hf O O O O O O O O Hf Hf Hf Hf O O O O O O O O Hf Hf Hf Hf O O O O O O O O Hf Hf Hf Hf O O O O O O O O Hf Hf Hf Hf O O O O O O In In In In O O O O O O O O O O In In In In In In In In O O O O O O O O O O O O In In In In In In In In O O O O O O O O O O O O In In In In In In In In O O O O O O O O O O O O In In In In In In In In O O O O O O O O O O O O In In In In In In In In O O O O O O O O O O O O In In In In In In In In O O O O O O O O O O O O In In In In In In In In O O O O O O O O O O In In In In O O", "substrate_atoms": 168, "positions_from_the_learned_potential_A": [[-2.42, 4.96, 7.5], [-0.1, 9.94, 7.51], [-2.82, 7.79, 7.77], [-4.73, 2.81, 7.77], [-1.25, 3.78, 8.53], [-1.27, 8.76, 8.53], [-3.48, 6.2, 8.71], [-4.07, 1.21, 8.71], [-2.14, 2.09, 9.11], [-0.37, 7.07, 9.11], [-2.44, 4.78, 10.01], [-5.11, 9.77, 10.01], [-9.98, 4.8, 9.83], [-2.61, 9.78, 9.83], [-4.61, 2.19, 10.47], [-2.94, 7.17, 10.47], [-1.17, 6.12, 10.98], [-1.35, 1.14, 10.98], [-3.74, 3.84, 11.37], [-3.81, 8.82, 11.37], [-0.59, 7.86, 11.86], [-1.93, 2.87, 11.86], [-4.99, 5.19, 12.41], [-2.56, 0.21, 12.41], [-2.47, 5.25, 12.58], [-0.05, 0.27, 12.58], [-3.18, 7.89, 13.16], [-4.37, 2.9, 13.16], [-1.23, 3.84, 13.62], [-1.29, 8.82, 13.62], [-3.81, 6.13, 13.99], [-3.75, 1.15, 13.99], [-1.86, 2.08, 14.45], [-0.66, 7.07, 14.45], [-2.53, 4.75, 15.05], [-5.02, 9.73, 15.05], [-0.01, 4.75, 15.17], [-2.51, 9.73, 15.17], [-4.37, 2.08, 15.77], [-3.18, 7.07, 15.77], [-1.29, 6.13, 16.23], [-1.23, 1.15, 16.23], [-3.75, 3.84, 16.6], [-3.81, 8.82, 16.6], [-0.66, 7.89, 17.06], [-1.86, 2.9, 17.06], [-5.02, 5.22, 17.66], [-2.53, 0.23, 17.66], [-2.51, 5.22, 17.78], [-0.01, 0.23, 17.78], [-3.18, 7.89, 18.38], [-4.37, 2.9, 18.38], [-1.23, 3.84, 18.84], [-1.29, 8.82, 18.84], [-3.81, 6.13, 19.2], [-3.75, 1.15, 19.2], [-1.86, 2.08, 19.67], [-0.66, 7.07, 19.67], [-2.55, 4.72, 20.25], [-4.99, 9.7, 20.25], [-0.05, 4.77, 20.42], [-2.48, 9.74, 20.44], [-4.42, 2.1, 20.91], [-3.12, 7.07, 20.97], [-1.32, 6.11, 21.46], [-1.22, 1.13, 21.45], [-3.88, 3.85, 21.81], [-3.77, 8.79, 21.87], [-0.4, 7.73, 22.41], [-2.07, 2.77, 22.41], [-5.12, 5.22, 22.87], [-2.43, 0.19, 23.01], [-2.61, 5.14, 22.89], [-10.0, 0.19, 22.89], [-2.89, 7.84, 23.68], [-4.74, 2.8, 23.4], [-1.46, 3.81, 24.1], [-1.08, 8.78, 24.03], [-3.94, 6.15, 24.34], [-3.74, 1.33, 24.21], [-2.4, 2.47, 25.18], [-0.13, 7.37, 25.22], [-2.25, 5.41, 25.36], [-4.93, 0.38, 25.39], [-7.45, 4.96, 7.5], [-5.14, 9.94, 7.51], [-7.86, 7.79, 7.77], [-9.77, 2.81, 7.77], [-6.29, 3.78, 8.53], [-6.31, 8.76, 8.53], [-8.52, 6.2, 8.71], [-9.11, 1.21, 8.71], [-7.18, 2.09, 9.11], [-5.41, 7.07, 9.11], [-7.48, 4.78, 10.01], [-0.08, 9.77, 10.01], [-4.94, 4.8, 9.83], [-7.64, 9.78, 9.83], [-9.65, 2.19, 10.47], [-7.98, 7.17, 10.47], [-6.2, 6.12, 10.98], [-6.39, 1.14, 10.98], [-8.78, 3.84, 11.37], [-8.85, 8.82, 11.37], [-5.63, 7.86, 11.86], [-6.97, 2.87, 11.86], [-10.03, 5.19, 12.41], [-7.6, 0.21, 12.41], [-7.5, 5.25, 12.58], [-5.09, 0.27, 12.58], [-8.22, 7.89, 13.16], [-9.41, 2.9, 13.16], [-6.27, 3.84, 13.62], [-6.33, 8.82, 13.62], [-8.84, 6.13, 13.99], [-8.79, 1.15, 13.99], [-6.89, 2.08, 14.45], [-5.7, 7.07, 14.45], [-7.57, 4.75, 15.05], [-10.06, 9.73, 15.05], [-5.05, 4.75, 15.17], [-7.54, 9.73, 15.17], [-9.41, 2.08, 15.77], [-8.22, 7.07, 15.77], [-6.33, 6.13, 16.23], [-6.27, 1.15, 16.23], [-8.79, 3.84, 16.6], [-8.84, 8.82, 16.6], [-5.7, 7.89, 17.06], [-6.89, 2.9, 17.06], [-10.06, 5.22, 17.66], [-7.57, 0.23, 17.66], [-7.54, 5.22, 17.78], [-5.05, 0.23, 17.78], [-8.22, 7.89, 18.38], [-9.41, 2.9, 18.38], [-6.27, 3.84, 18.84], [-6.33, 8.82, 18.84], [-8.84, 6.13, 19.2], [-8.79, 1.15, 19.2], [-6.89, 2.08, 19.67], [-5.7, 7.07, 19.67], [-7.62, 4.71, 20.24], [-10.03, 9.71, 20.26], [-5.08, 4.77, 20.37], [-7.5, 9.78, 20.42], [-9.49, 2.1, 20.98], [-8.17, 7.11, 20.93], [-6.33, 6.18, 21.44], [-6.24, 1.2, 21.49], [-8.87, 3.82, 21.85], [-8.69, 8.84, 21.85], [-5.52, 7.8, 22.36], [-7.15, 2.82, 22.37], [-0.09, 5.16, 22.98], [-7.5, 0.27, 22.96], [-7.63, 5.22, 22.8], [-4.98, 0.19, 22.87], [-7.92, 7.88, 23.58], [-9.69, 2.86, 23.79], [-6.55, 3.93, 24.17], [-6.11, 8.98, 24.31], [-8.84, 6.24, 24.2], [-8.75, 1.12, 24.4], [-7.22, 2.29, 25.19], [-5.25, 7.41, 25.08], [-7.79, 5.09, 25.3], [-0.15, 0.09, 25.41], [-0.76, 2.35, 48.5], [-3.11, 9.96, 48.49], [-3.94, 8.66, 47.28], [-10.01, 3.66, 47.28], [-6.97, 6.16, 46.73], [-1.94, 1.18, 47.23], [-8.15, 4.41, 46.56], [-0.58, 9.69, 46.21], [-3.31, 2.63, 46.21], [-5.8, 7.9, 46.56], [-0.89, 5.13, 46.18], [-2.98, 7.18, 46.18], [-3.35, 9.87, 45.64], [-8.35, 7.3, 45.72], [-0.54, 2.44, 45.65], [-5.61, 5.02, 45.71], [-2.03, 3.74, 44.93], [-1.85, 8.58, 44.93], [-6.96, 8.56, 44.77], [-6.99, 3.76, 44.77], [-4.36, 6.47, 44.82], [-9.71, 0.86, 44.75], [-9.6, 5.85, 44.82], [-4.25, 1.49, 44.75], [-0.51, 7.35, 43.79], [-5.61, 0.0, 43.89], [-3.37, 4.97, 43.79], [-8.35, 2.35, 43.89], [-5.96, 7.2, 43.5], [-8.0, 5.12, 43.5], [-2.87, 2.31, 43.38], [-1.02, 0.04, 43.38], [-5.63, 2.71, 43.54], [-3.23, 7.7, 43.37], [-0.65, 4.62, 43.37], [-8.33, 9.61, 43.54], [-6.98, 1.17, 42.63], [-1.94, 6.16, 42.58], [-9.85, 8.65, 42.25], [-9.2, 3.68, 42.27], [-4.12, 3.67, 42.25], [-4.76, 8.64, 42.27], [-1.94, 1.18, 41.88], [-6.98, 6.16, 41.91], [-3.27, 9.58, 41.13], [-5.66, 4.6, 41.13], [-8.3, 7.72, 41.13], [-0.62, 2.73, 41.13], [-2.91, 5.08, 41.05], [-0.98, 7.24, 41.05], [-6.02, 0.1, 41.05], [-7.95, 2.25, 41.05], [-8.41, 4.98, 40.69], [-3.37, 2.35, 40.69], [-5.56, 7.34, 40.69], [-0.52, 9.96, 40.69], [-6.98, 8.65, 39.69], [-6.98, 3.67, 39.69], [-1.94, 3.67, 39.69], [-1.94, 8.65, 39.69], [-9.5, 1.52, 39.69], [-4.46, 5.82, 39.69], [-4.46, 0.83, 39.69], [-9.5, 6.5, 39.69], [-5.56, 2.36, 38.7], [-0.52, 4.98, 38.7], [-8.41, 9.96, 38.7], [-3.37, 7.34, 38.7], [-0.98, 2.25, 38.34], [-2.91, 0.1, 38.34], [-7.95, 7.24, 38.34], [-6.02, 5.08, 38.34], [-0.62, 7.72, 38.26], [-8.3, 2.74, 38.26], [-5.66, 9.58, 38.26], [-3.26, 4.6, 38.26], [-1.94, 6.16, 37.46], [-6.98, 1.18, 37.46], [-4.8, 3.67, 37.12], [-4.13, 8.65, 37.12], [-9.16, 8.65, 37.12], [-9.84, 3.67, 37.12], [-6.98, 6.16, 36.78], [-1.94, 1.18, 36.78], [-8.3, 4.6, 35.98], [-0.62, 9.58, 35.98], [-3.27, 2.73, 35.98], [-5.66, 7.72, 35.98], [-7.95, 0.1, 35.91], [-6.02, 2.25, 35.91], [-0.98, 5.08, 35.91], [-2.91, 7.24, 35.91], [-3.37, 9.96, 35.55], [-8.41, 7.34, 35.55], [-0.52, 2.35, 35.55], [-5.56, 4.98, 35.55], [-1.94, 3.67, 34.55], [-1.94, 8.65, 34.55], [-6.98, 8.65, 34.55], [-6.98, 3.67, 34.55], [-4.46, 6.5, 34.55], [-9.5, 0.83, 34.55], [-9.5, 5.82, 34.55], [-4.46, 1.52, 34.55], [-0.52, 7.34, 33.56], [-5.56, 9.96, 33.56], [-3.37, 4.98, 33.56], [-8.41, 2.35, 33.56], [-6.02, 7.24, 33.2], [-7.95, 5.08, 33.2], [-2.91, 2.25, 33.2], [-0.98, 0.1, 33.2], [-5.66, 2.73, 33.12], [-3.26, 7.72, 33.12], [-0.62, 4.6, 33.12], [-8.3, 9.58, 33.12], [-6.98, 1.18, 32.36], [-1.93, 6.17, 32.37], [-9.8, 8.64, 31.96], [-9.14, 3.68, 31.98], [-4.16, 3.68, 31.99], [-4.82, 8.66, 31.98], [-1.94, 1.17, 31.61], [-6.99, 6.17, 31.64], [-3.29, 9.61, 30.7], [-5.69, 4.59, 30.88], [-8.26, 7.74, 30.8], [-0.57, 2.68, 30.72], [-2.94, 5.12, 30.85], [-0.91, 7.19, 30.8], [-6.07, 0.08, 30.83], [-7.89, 2.3, 30.82], [-8.45, 5.01, 30.44], [-3.34, 2.36, 30.35], [-5.54, 7.37, 30.45], [-0.54, 9.96, 30.35], [-6.92, 8.53, 29.24], [-7.11, 3.77, 29.31], [-1.86, 3.85, 29.57], [-1.97, 8.48, 29.5], [-9.28, 1.43, 29.46], [-4.47, 5.88, 29.47], [-4.64, 0.89, 29.5], [-9.42, 6.52, 29.32], [-5.54, 2.37, 28.24], [-0.54, 5.04, 28.46], [-8.39, 9.91, 28.32], [-3.27, 7.25, 28.43], [-8.04, 7.25, 27.94], [-6.0, 5.19, 28.22], [-0.72, 7.86, 27.94], [-8.31, 2.6, 28.03], [-5.58, 9.65, 28.1], [-3.14, 4.49, 28.07], [-1.88, 6.13, 27.29], [-6.9, 1.11, 27.14], [-4.82, 3.91, 27.13], [-9.18, 8.62, 26.81], [-7.61, 9.65, 25.61], [-4.96, 4.57, 25.28]], "relaxed_positions_A": [[-2.42, 4.96, 7.5], [-0.1, 9.94, 7.51], [-2.82, 7.79, 7.77], [-4.73, 2.81, 7.77], [-1.25, 3.78, 8.53], [-1.27, 8.76, 8.53], [-3.48, 6.2, 8.71], [-4.07, 1.21, 8.71], [-2.14, 2.09, 9.11], [-0.37, 7.07, 9.11], [-2.44, 4.78, 10.01], [-5.11, 9.77, 10.01], [-9.98, 4.8, 9.83], [-2.61, 9.78, 9.83], [-4.61, 2.19, 10.47], [-2.94, 7.17, 10.47], [-1.17, 6.12, 10.98], [-1.35, 1.14, 10.98], [-3.74, 3.84, 11.37], [-3.81, 8.82, 11.37], [-0.59, 7.86, 11.86], [-1.93, 2.87, 11.86], [-4.99, 5.19, 12.41], [-2.56, 0.21, 12.41], [-2.47, 5.25, 12.58], [-0.05, 0.27, 12.58], [-3.18, 7.89, 13.16], [-4.37, 2.9, 13.16], [-1.23, 3.84, 13.62], [-1.29, 8.82, 13.62], [-3.81, 6.13, 13.99], [-3.75, 1.15, 13.99], [-1.86, 2.08, 14.45], [-0.66, 7.07, 14.45], [-2.53, 4.75, 15.05], [-5.02, 9.73, 15.05], [-0.01, 4.75, 15.17], [-2.51, 9.73, 15.17], [-4.37, 2.08, 15.77], [-3.18, 7.07, 15.77], [-1.29, 6.13, 16.23], [-1.23, 1.15, 16.23], [-3.75, 3.84, 16.6], [-3.81, 8.82, 16.6], [-0.66, 7.89, 17.06], [-1.86, 2.9, 17.06], [-5.02, 5.22, 17.66], [-2.53, 0.23, 17.66], [-2.51, 5.22, 17.78], [-0.01, 0.23, 17.78], [-3.18, 7.89, 18.38], [-4.37, 2.9, 18.38], [-1.23, 3.84, 18.84], [-1.29, 8.82, 18.84], [-3.81, 6.13, 19.2], [-3.75, 1.15, 19.2], [-1.86, 2.08, 19.67], [-0.66, 7.07, 19.67], [-2.56, 4.72, 20.25], [-4.99, 9.7, 20.25], [-0.06, 4.77, 20.42], [-2.48, 9.74, 20.44], [-4.41, 2.1, 20.92], [-3.14, 7.07, 20.99], [-1.33, 6.11, 21.46], [-1.23, 1.14, 21.46], [-3.88, 3.86, 21.81], [-3.78, 8.8, 21.86], [-0.41, 7.73, 22.41], [-2.07, 2.77, 22.41], [-5.13, 5.23, 22.86], [-2.44, 0.2, 23.01], [-2.62, 5.14, 22.9], [-10.01, 0.18, 22.89], [-2.9, 7.84, 23.68], [-4.75, 2.81, 23.4], [-1.47, 3.81, 24.11], [-1.09, 8.77, 24.03], [-3.96, 6.15, 24.33], [-3.76, 1.34, 24.21], [-2.45, 2.49, 25.19], [-0.16, 7.36, 25.23], [-2.27, 5.42, 25.36], [-5.0, 0.45, 25.4], [-7.45, 4.96, 7.5], [-5.14, 9.94, 7.51], [-7.86, 7.79, 7.77], [-9.77, 2.81, 7.77], [-6.29, 3.78, 8.53], [-6.31, 8.76, 8.53], [-8.52, 6.2, 8.71], [-9.11, 1.21, 8.71], [-7.18, 2.09, 9.11], [-5.41, 7.07, 9.11], [-7.48, 4.78, 10.01], [-0.08, 9.77, 10.01], [-4.94, 4.8, 9.83], [-7.64, 9.78, 9.83], [-9.65, 2.19, 10.47], [-7.98, 7.17, 10.47], [-6.2, 6.12, 10.98], [-6.39, 1.14, 10.98], [-8.78, 3.84, 11.37], [-8.85, 8.82, 11.37], [-5.63, 7.86, 11.86], [-6.97, 2.87, 11.86], [-10.03, 5.19, 12.41], [-7.6, 0.21, 12.41], [-7.5, 5.25, 12.58], [-5.09, 0.27, 12.58], [-8.22, 7.89, 13.16], [-9.41, 2.9, 13.16], [-6.27, 3.84, 13.62], [-6.33, 8.82, 13.62], [-8.84, 6.13, 13.99], [-8.79, 1.15, 13.99], [-6.89, 2.08, 14.45], [-5.7, 7.07, 14.45], [-7.57, 4.75, 15.05], [-10.06, 9.73, 15.05], [-5.05, 4.75, 15.17], [-7.54, 9.73, 15.17], [-9.41, 2.08, 15.77], [-8.22, 7.07, 15.77], [-6.33, 6.13, 16.23], [-6.27, 1.15, 16.23], [-8.79, 3.84, 16.6], [-8.84, 8.82, 16.6], [-5.7, 7.89, 17.06], [-6.89, 2.9, 17.06], [-10.06, 5.22, 17.66], [-7.57, 0.23, 17.66], [-7.54, 5.22, 17.78], [-5.05, 0.23, 17.78], [-8.22, 7.89, 18.38], [-9.41, 2.9, 18.38], [-6.27, 3.84, 18.84], [-6.33, 8.82, 18.84], [-8.84, 6.13, 19.2], [-8.79, 1.15, 19.2], [-6.89, 2.08, 19.67], [-5.7, 7.07, 19.67], [-7.63, 4.71, 20.24], [-10.03, 9.7, 20.26], [-5.09, 4.77, 20.37], [-7.5, 9.77, 20.42], [-9.49, 2.1, 20.98], [-8.18, 7.11, 20.94], [-6.34, 6.18, 21.44], [-6.25, 1.2, 21.48], [-8.87, 3.83, 21.83], [-8.7, 8.85, 21.84], [-5.54, 7.82, 22.35], [-7.15, 2.83, 22.37], [-0.11, 5.16, 22.98], [-7.51, 0.28, 22.94], [-7.64, 5.23, 22.8], [-4.98, 0.19, 22.87], [-7.93, 7.89, 23.58], [-9.71, 2.86, 23.79], [-6.57, 3.93, 24.17], [-6.13, 8.97, 24.28], [-8.86, 6.25, 24.19], [-8.77, 1.13, 24.39], [-7.24, 2.29, 25.16], [-5.25, 7.43, 25.07], [-7.85, 5.07, 25.29], [-0.16, 0.09, 25.41], [-0.7, 2.35, 48.47], [-3.05, 9.96, 48.47], [-3.88, 8.66, 47.25], [-9.95, 3.65, 47.25], [-6.92, 6.16, 46.7], [-1.88, 1.18, 47.2], [-8.09, 4.41, 46.53], [-0.52, 9.69, 46.18], [-3.25, 2.63, 46.18], [-5.74, 7.9, 46.53], [-0.83, 5.13, 46.15], [-2.92, 7.18, 46.15], [-3.29, 9.87, 45.62], [-8.29, 7.29, 45.69], [-0.48, 2.44, 45.62], [-5.55, 5.02, 45.68], [-1.97, 3.74, 44.9], [-1.79, 8.58, 44.9], [-6.9, 8.56, 44.75], [-6.93, 3.76, 44.74], [-4.3, 6.47, 44.79], [-9.65, 0.86, 44.72], [-9.54, 5.85, 44.8], [-4.19, 1.49, 44.72], [-0.45, 7.35, 43.76], [-5.55, 0.0, 43.86], [-3.31, 4.96, 43.76], [-8.29, 2.35, 43.86], [-5.9, 7.2, 43.47], [-7.94, 5.11, 43.47], [-2.81, 2.31, 43.35], [-0.96, 0.04, 43.35], [-5.57, 2.7, 43.52], [-3.17, 7.7, 43.34], [-0.59, 4.62, 43.34], [-8.27, 9.61, 43.52], [-6.92, 1.17, 42.6], [-1.89, 6.16, 42.55], [-9.79, 8.65, 42.22], [-9.14, 3.67, 42.24], [-4.06, 3.66, 42.22], [-4.7, 8.64, 42.24], [-1.88, 1.17, 41.85], [-6.92, 6.16, 41.88], [-3.21, 9.58, 41.1], [-5.6, 4.6, 41.1], [-8.24, 7.72, 41.1], [-0.56, 2.73, 41.1], [-2.85, 5.08, 41.02], [-0.92, 7.23, 41.02], [-5.96, 0.1, 41.02], [-7.89, 2.25, 41.02], [-8.35, 4.98, 40.66], [-3.31, 2.35, 40.66], [-5.5, 7.34, 40.66], [-0.46, 9.96, 40.66], [-6.92, 8.65, 39.67], [-6.92, 3.66, 39.67], [-1.88, 3.66, 39.67], [-1.88, 8.65, 39.67], [-9.44, 1.51, 39.66], [-4.4, 5.82, 39.67], [-4.4, 0.83, 39.66], [-9.44, 6.5, 39.67], [-5.5, 2.35, 38.67], [-0.46, 4.98, 38.67], [-8.35, 9.96, 38.67], [-3.31, 7.34, 38.67], [-0.92, 2.25, 38.31], [-2.85, 0.1, 38.31], [-7.89, 7.23, 38.31], [-5.96, 5.08, 38.31], [-0.56, 7.72, 38.23], [-8.24, 2.73, 38.23], [-5.6, 9.58, 38.23], [-3.21, 4.6, 38.23], [-1.88, 6.16, 37.44], [-6.92, 1.17, 37.44], [-4.74, 3.66, 37.09], [-4.07, 8.65, 37.09], [-9.1, 8.65, 37.09], [-9.78, 3.66, 37.09], [-6.92, 6.16, 36.75], [-1.88, 1.17, 36.75], [-8.24, 4.6, 35.96], [-0.56, 9.58, 35.96], [-3.21, 2.73, 35.96], [-5.6, 7.72, 35.96], [-7.89, 0.1, 35.88], [-5.96, 2.25, 35.88], [-0.92, 5.08, 35.88], [-2.85, 7.23, 35.88], [-3.31, 9.96, 35.52], [-8.35, 7.34, 35.52], [-0.46, 2.35, 35.52], [-5.5, 4.98, 35.52], [-1.88, 3.66, 34.52], [-1.88, 8.65, 34.52], [-6.92, 8.65, 34.52], [-6.92, 3.66, 34.52], [-4.4, 6.5, 34.52], [-9.44, 0.83, 34.52], [-9.44, 5.82, 34.52], [-4.4, 1.51, 34.52], [-0.46, 7.34, 33.53], [-5.5, 9.96, 33.53], [-3.31, 4.98, 33.53], [-8.35, 2.35, 33.53], [-5.96, 7.23, 33.17], [-7.89, 5.08, 33.17], [-2.85, 2.25, 33.17], [-0.92, 0.1, 33.17], [-5.6, 2.73, 33.09], [-3.21, 7.72, 33.09], [-0.56, 4.6, 33.09], [-8.24, 9.58, 33.09], [-6.92, 1.18, 32.32], [-1.87, 6.17, 32.34], [-9.73, 8.63, 31.93], [-9.08, 3.68, 31.95], [-4.1, 3.67, 31.95], [-4.76, 8.65, 31.95], [-1.88, 1.17, 31.58], [-6.93, 6.16, 31.6], [-3.23, 9.6, 30.7], [-5.64, 4.58, 30.85], [-8.2, 7.74, 30.77], [-0.51, 2.69, 30.7], [-2.88, 5.11, 30.82], [-0.86, 7.2, 30.78], [-6.01, 0.08, 30.8], [-7.83, 2.3, 30.79], [-8.39, 5.0, 30.41], [-3.28, 2.35, 30.32], [-5.49, 7.35, 30.42], [-0.49, 9.97, 30.32], [-6.85, 8.52, 29.2], [-7.04, 3.77, 29.26], [-1.8, 3.84, 29.52], [-1.92, 8.48, 29.49], [-9.22, 1.43, 29.43], [-4.41, 5.87, 29.43], [-4.58, 0.88, 29.47], [-9.37, 6.51, 29.29], [-5.48, 2.36, 28.22], [-0.49, 5.04, 28.43], [-8.31, 9.91, 28.31], [-3.2, 7.25, 28.42], [-7.98, 7.25, 27.91], [-5.93, 5.16, 28.17], [-0.66, 7.88, 27.94], [-8.25, 2.59, 28.0], [-5.5, 9.64, 28.08], [-3.08, 4.5, 28.05], [-1.81, 6.16, 27.25], [-6.81, 1.09, 27.08], [-4.73, 3.88, 27.09], [-9.14, 8.63, 26.8], [-7.62, 9.66, 25.59], [-4.98, 4.59, 25.26]], "largest_force_eV_per_A": 0.079}, "notes_on_the_results": {"warnings": ["HfO₂'s bare levels, and so the dipole, are those of its partly filled plane, and may be far from a real surface's. So may the line-up, where the crystals hardly bond.", "In₂O₃'s bare levels, and so the dipole, are those of its partly filled plane, and may be far from a real surface's. So may the line-up, where the crystals hardly bond.", "The joined cell has rearranged, moving an atom of O in In₂O₃ by 2.6 Å, and another search could end elsewhere.", "The crystals have begun to react or mix, and the values include that. These atoms have lost at least half of their shortest bonds to their own crystal, and are bonded to the other: 1 O of In₂O₃ (from In to Hf).", "Alone, the slab of In₂O₃ has rearranged, moving an atom of O by 3.0 Å, much as in the joined cell. Its bare levels are that slab's, and the work is measured against it."]}, "run_times": ["structure search with the learned potential PET-MAD and D3 (328 atoms): 1,427 s on 16 vCPUs (AMD EPYC).", "r²SCAN+rVV10 potentials and edges of a bulk crystal in our DFT code, 2 runs (24 to 40 atoms): 12 to 42 s each on 16 vCPUs (Intel Xeon).", "HSE06 band edges of a bulk crystal in our DFT code, 2 runs (24 to 40 atoms): 15 to 25 s each on 60 vCPUs (AMD EPYC).", "r²SCAN+rVV10 relaxation of a slab in our DFT code, 6 runs (160 to 328 atoms): 183 to 4,023 s each on 16 vCPUs (AMD EPYC).", "r²SCAN+rVV10 single point of a slab in our DFT code, 5 runs (160 to 328 atoms): 93 to 484 s each on 16 vCPUs (AMD EPYC)."]}